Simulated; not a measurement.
{"reaction": "B(CH3)3 + OH → B(CH2)(CH3)2 + H2O", "what": "Abstraction in the gas: OH takes H from C.", "about": "One reaction of two uncharged molecules in the gas. The first is a precursor for atomic layer or chemical vapour deposition, a fragment of one or the product of its earlier exchanges, and the other a co-reactant, etchant, by-product or radical that it may meet. Such reactions run where doses overlap, and are only analogues of those on a surface. The reaction was listed by rule, so the same pair may react faster in another way, and its molecules may never have been made. Each is taken as a monomer, though some, such as BH3 and many of Al's, dimerise. Formulas show which atoms are joined, and no multiple bonds.", "method": {"program": "PySCF 2.15.1, in Gaussian basis sets with density fitting. Elements beyond Kr have scalar-relativistic core potentials, and lighter ones no relativity.", "search": "The learned potential OrbMol-v2 searched each molecule's shapes, conformers and spins. It sought the path from random guesses with the bonds half made, and by drawing the free molecules together, and followed each saddle down on both sides. Isomers of one complex are taken to interconvert freely.", "structures": "The lowest few forms of each molecule and the lowest path's saddles were relaxed in ωB97X-D3(BJ), in def2-TZVP with def2-SVP on C and H. So were that path's intermediates, and the reactants' complex and the deepest one where the potential binds them by over 34 kJ/mol, in one whole spin. That functional also gave the harmonic vibrations (by finite differences), the dipoles, the Mayer bond orders and the Hirshfeld charges, whose free atoms are spherical, spin-restricted Hartree–Fock ones.", "energies": "Single points on those structures in def2-TZVPD, with no counterpoise correction. ωB97M-V is the main method, and each molecule has the spin that is lowest in it. Open shells are unrestricted, and so is a singlet saddle, pair's complex or molecule with a partly filled d shell, where ωB97X-D3(BJ) finds that lower. Those states were tested for stability only in that functional, from which the others start. The d⁰ molecules of Cr, Ru and Os were tested too, unless a doubt says otherwise, but are taken as open shells only where all four functionals prefer that by 8 kJ/mol or more, since exact exchange favours it. Other singlet molecules are restricted and untested. r²SCAN has no exact exchange, and usually puts barriers too low. Spin–orbit coupling is left out, but for the levels of free O, OH and halogen atoms, which are from separate first-order PBE0 runs in our DFT code.", "CCSD(T)": "On restricted Hartree–Fock orbitals with a frozen core, in def2-TZVPP, plus MP2's change on going to def2-QZVPP. It isn't extrapolated to a complete basis. Transition metals' outer s and p shells, and the d shells of Ga to Br and In to I, are correlated in these valence bases with no counterpoise correction, which overbinds their saddles and complexes (by up to 26 kJ/mol, or 39%, in a few tests in MP2).", "thermal_terms": "Ideal gases at 1 bar, of rigid rotors with unscaled harmonic vibrations, each in one conformer. The entropy of modes under about 100 cm⁻¹ is damped by Grimme's formula. All the methods share these terms.", "rates": "Transition-state theory from the free reactants over each saddle, with Eckart's tunnelling. That is in series with their meeting, as hard spheres 5 Å across, and with the products' parting, by detailed balance with such a meeting (or for a single product, with its falling apart at kT/h). They're forward rates, in the limit of high pressure, with any complex in a steady state. An error of 10 kJ/mol changes one eightfold at 300 °C. The shared entropies' error can be tenfold too, and isn't in the spread."}, "known_errors": ["Against measurements on small molecules, ωB97M-V missed three of our five marks. Its reaction enthalpies are off by 7 kJ/mol on average (8%) in 27 cases with no transition metal, which passed, and by 20 (24%) in 14 with one, which missed. Its 16 rates of abstraction are off threefold on average, which passed. Its 12 other rates are off twentyfold, and their changes between like cases by 106%, which missed. The worst are its only two of transition metals: Ti(NMe2)4 with NH3 is ten million times too slow, for no known reason, and Fe(CO)4 with H2, which changes spin, 20,000 times too fast. Its 20 activation energies are off by 7 kJ/mol (42%), which missed. In that order CCSD(T), which lacks that Ti case, is off by 6%, 16%, elevenfold, eightfold and 21%. Four more cases have no calculated rate. Nearly all the rates are of silanes and germanes, and none is of Mo, W, Ru, Rh or Ir, nor of an exchange between centres, a silylation, an addition to an oxo or a transfer of O.", "In 47 random cases with a rate, most of them small, a separate search from other random starts gave one over ten times higher in 1 (2%), by 300,000 times, and over ten times lower in 2.", "DFT refines only the potential's lowest saddle for a stage, unless that fails. "], "molecules": {"B(CH3)3": {"spin": "singlet", "reacting_bonds": ["C–H 1.11 Å, order 0.91"], "charges_e": ["C -0.22"], "dipole_D": 0.02, "symmetry_number": 6}, "OH": {"spin": "doublet", "dipole_D": 1.75, "symmetry_number": 1}, "B(CH2)(CH3)2": {"spin": "doublet", "dipole_D": 0.38, "symmetry_number": 2}, "H2O": {"spin": "singlet", "reacting_bonds": ["O–H 0.96 Å, order 1.00"], "dipole_D": 2.05, "symmetry_number": 2}}, "reaction_enthalpy_at_298_K_kJ_mol": {"ωB97M-V": -88.9, "PW6B95-D3(BJ)": -87.8, "PBE0-D3(BJ)": -88.5, "r²SCAN-D4": -92.3, "CCSD(T)": -94.3, "range": "6.5 kJ/mol, 7% of their mean size", "signs": "agree"}, "of_which_zero_point_kJ_mol": 1.3, "reaction_entropy_at_298_K_J_mol_K": 13.1, "ωB97M-V_reaction_free_energy_at_1_bar_kJ_mol": {"100 °C": -94.2, "200 °C": -96.2, "300 °C": -98.3, "400 °C": -100.4}, "paths": [{"whole_spin": "doublet", "tries": 300, "path": "The lowest found. A lower one may exist.", "stages": [{"saddle_between": "the reactants' complex and the products' complex, by descents on the potential, whose saddle is like this one", "imaginary_mode_cm-1": "424i", "enthalpy_over_the_free_reactants_at_298_K_kJ_mol": {"ωB97M-V": 0.1, "PW6B95-D3(BJ)": -9.6, "PBE0-D3(BJ)": -13.4, "r²SCAN-D4": -24.0, "CCSD(T)": 5.1, "range": "29.1 kJ/mol, 279% of their mean size", "signs": "differ"}, "of_which_zero_point_kJ_mol": -2.9, "entropy_at_298_K_J_mol_K": -117.0, "parting": ["C–H 1.18 Å, order 0.72"], "forming": ["O–H 1.43 Å, order 0.29"], "charge_on_the_first_reactants_atoms_e": 0.06, "spin_on_them": 0.3, "structure_Å": "C 0.00 0.00 0.00; H 0.86 -0.30 0.63; H -0.67 -0.88 -0.05; H -0.50 0.82 0.54; B 0.61 0.44 -1.38; C 1.05 1.93 -1.63; H 1.28 2.49 -0.72; H 0.17 2.43 -2.09; H 1.88 2.04 -2.35; C 0.86 -0.64 -2.50; H 1.00 -0.27 -3.53; H 0.24 -1.55 -2.48; H 1.94 -0.98 -2.16; O 3.20 -1.59 -1.90; H 3.10 -2.35 -2.51"}]}], "rates": {"°C": [100, 200, 300, 400], "log10_rate_constant_cm3_per_molecule_and_s": {"ωB97M-V": [-12.6, -12.4, -12.3, -12.2], "PW6B95-D3(BJ)": [-11.2, -11.4, -11.5, -11.5], "PBE0-D3(BJ)": [-10.7, -11.0, -11.1, -11.2], "r²SCAN-D4": [-9.5, -9.9, -10.2, -10.4], "CCSD(T)": [-13.2, -13.0, -12.8, -12.6], "range": [3.7, 3.1, 2.6, 2.2]}, "ωB97M-V_log10_chance_per_collision": [-3.3, -3.3, -3.2, -3.2], "ωB97M-V_limited_at_300_°C_by": "a saddle", "ωB97M-V_tunnelling_factor_at_the_highest_saddle": [1.1, 1.1, 1.0, 1.0]}, "run_times": ["search over shapes, conformers and spins, with the learned potential OrbMol-v2, 4 runs (2 to 13 atoms): 9 to 24 s each on 4 vCPUs (AMD EPYC, Intel Xeon).", "ωB97X-D3(BJ) relaxations and vibrations, and single points in four functionals, in PySCF, 4 runs (2 to 13 atoms): 7 to 278 s each on 4 vCPUs (AMD EPYC, Intel Xeon).", "search for a reaction's path, with the learned potential OrbMol-v2, 2 runs (15 atoms): 186 to 509 s each on 16 vCPUs (AMD EPYC, Intel Xeon).", "ωB97X-D3(BJ) saddle search and vibrations, and single points in four functionals, in PySCF (15 atoms): 586 s on 8 vCPUs (Intel Xeon).", "CCSD(T) in a triple-zeta basis, and MP2 in that and a quadruple-zeta one, in PySCF (15 atoms): 4,181 s on 16 vCPUs (AMD EPYC).", "CCSD(T) in a triple-zeta basis, and MP2 in that and a quadruple-zeta one, in PySCF, 2 runs (12 to 13 atoms): 343 to 561 s each on 8 vCPUs (AMD EPYC).", "CCSD(T) in a triple-zeta basis, and MP2 in that and a quadruple-zeta one, in PySCF, 2 runs (2 to 3 atoms): 5 s each on 4 vCPUs (AMD EPYC)."]}